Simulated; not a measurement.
{"subject": "Diffusion of H along the (11-22)[1-100] symmetric tilt boundary of Ru (hcp)", "series": ["Solutes and the host's own atoms diffusing along the (11-22)[1-100] symmetric tilt boundary of Ru (hcp), in which the moving element changes", "Diffusion of H along grain boundaries of Ru (hcp), in which the boundary changes", "Diffusion of H along the (11-22)[1-100] symmetric tilt boundary of metals, in which the host changes"], "method": "Plane-wave PAW r²SCAN, at a cutoff of 510 eV, with no spin–orbit coupling, zero-point energy, tunnelling or entropy. The periodic cell has 176 sites and one defect, 10.1 Å from its images. Its size is fixed, as are the atoms at its second boundary, 12.7 Å away. The perfect crystal's cell has 96 sites, and meshes that are about as dense. A learned potential proposed the defect's forms and the hops between them, some of several atoms at once, within about 4.5 Å of the boundary. An optimiser of ours then relaxed on r²SCAN's forces the forms that might be lowest, and the forms and saddles of the lowest routes, aiming at 0.03 eV/Å, on 4 k-points and with a Gaussian smearing of 0.25 eV. Those runs had no spin. Hops in which atoms pass from site to site in a ring round the cell were left out. Each relaxed hop was traced from end to end, in steps that move no atom by more than about 0.7 Å, so a short one may have no points but its ends and its top. No frequencies were calculated. Each energy is a single point on 25 k-points, with a search for lower electronic states, extrapolated from a smearing of 0.15 eV. There the program solves a few k-points and interpolates to the rest, and the search's trials take a coarser mesh. The other methods are such single points on r²SCAN's deciding structures, on 25 k-points, scaled to their own volume of Ru: PBEsol (480 eV, lengths × 0.9954) and RPBE (480 eV, lengths × 1.0116). Lengths, charges and moments are r²SCAN's. A route is a chain of hops that carries H on without end, at least partly along the named direction, and its migration barrier is its highest point over that defect's lowest form. Each activation energy counts from the lowest state in its own cell, so where the boundary binds the mover it can have a higher one than the crystal and still carry more. An activation energy adds the cost of forming that defect from the lowest state of H in the same cell, with the host's atoms taken from or given to the perfect crystal. H was made to travel only as an interstitial.", "known_errors": "In random cases without a gap, a second search, twice as hard and on another potential, changed the easiest direction's value by 0.03 eV on average (2% of the mean value), and by over 0.1 eV in 4 of 32, and the other direction's by 0.02 eV on average (1% of the mean value), and by over 0.1 eV in 3 of 32. In tests, mostly of metals' grain boundaries, a new search in a cell of about twice the area changed the easiest direction's value by 0.15 eV on average (8% of the mean value), and by over 0.1 eV in 7 of 12, and the other direction's by 0.13 eV on average (6% of the mean value), and by over 0.1 eV in 3 of 11. One ordered boundary or interface at 0 K isn't a real one, which is more disordered and has many routes.", "lab_check": "This sort missed its lab check, of activation energies in metals. Differences between guests in one metal were off by 0.41 eV, or 148% of their measured size. Differences between metals' self-diffusion were off by 0.50 eV, or 54% of their measured size. Most guests' measurements are of the triple product, which includes segregation, and were compared with the route's top over the guest in the perfect crystal. The median of three of our higher-energy boundaries stood for a polycrystal. Each was taken in its easiest direction, though a real polycrystal needs the harder ones too.", "clean_boundary": {"method": "r²SCAN", "crystal": "hcp", "disorientation_deg": 64.8, "energy_J_m2": 0.768, "excess_volume_A": 0.13, "work_of_separation_J_m2": 6.07, "roomiest_hole_radius_A": 2.03, "roomiest_hole_radius_in_the_bulk_A": 1.89, "repeat_in_coincidence_cells": 1, "found_by": "A search of 2,347 trials on interatomic potentials, ranked by the learned PET-MAD, varied the grains' slide, the boundary's number of atoms and its repeat, at the crystal's composition. r²SCAN relaxed the lowest candidates, and this is the lowest of those that ended soundly, or the simplest that ties with it."}, "in_the_perfect_crystal": [{"defect": "H on a site", "searched": {"PET-MAD": {"starts": 5, "forms": 1}, "r²SCAN": {"forms": 1}}, "forms": [{"form": "A", "H": {"neighbours_A": {"Ru": [1.92, 1.93, 1.98, 1.98, 2.4]}, "next_atom_beyond_those_A": 3.05, "Voronoi_volume_A3": 11.5, "from_the_nearest_Ru_site_A": 1.4, "Bader_charge_e": -0.18}, "over_the_lowest_form_eV": {"r²SCAN": 0.0}}], "lowest_form_over_the_lowest_state_of_H_here_eV": {"r²SCAN": 2.39, "PBEsol": 2.6, "RPBE": 2.27}}, {"defect": "H as an interstitial", "searched": {"PET-MAD": {"starts": 23, "forms": 2, "paths": 16}, "r²SCAN": {"forms": 1, "paths": 1}}, "forms": [{"form": "A", "H": {"neighbours_A": {"Ru": [1.93, 1.93, 1.93, 1.93, 1.93, 1.93]}, "next_atom_beyond_those_A": 3.31, "Voronoi_volume_A3": 7.2, "Bader_charge_e": -0.23}, "over_the_lowest_form_eV": {"r²SCAN": 0.0}}], "lowest_form_over_the_lowest_state_of_H_here_eV": {"r²SCAN": 0.0, "PBEsol": 0.0, "RPBE": 0.0}, "main_hops": [{"hop": 1, "between_forms": ["A", "A"], "atoms_that_move_A": [["H", 2.13]], "H_at_the_top": {"neighbours_A": {"Ru": [1.67, 1.67, 1.67]}, "next_atom_beyond_those_A": 2.65, "Voronoi_volume_A3": 8.2, "Bader_charge_e": -0.23}, "top_over_its_two_ends_eV": {"r²SCAN": [0.52, 0.52]}, "top_over_the_lowest_form_eV": {"r²SCAN": 0.52}}], "lowest_route_in_any_direction": {"hops_in_a_repeat": 2, "repeat_A": 4.26, "highest_hop": 1, "migration_barrier_eV": {"r²SCAN": 0.52, "PBEsol": 0.58, "RPBE": 0.49}}}], "at_the_boundary": [{"defect": "H on a site", "searched": {"PET-MAD": {"starts": 20, "forms": 8}, "r²SCAN": {"forms": 4}}, "forms": [{"form": "A", "H": {"height_A": 0.45, "neighbours_A": {"Ru": [1.72, 1.83]}, "next_atom_beyond_those_A": 2.52, "Voronoi_volume_A3": 12.9, "from_the_nearest_Ru_site_A": 1.16, "Bader_charge_e": -0.18}, "over_the_lowest_form_eV": {"r²SCAN": 0.0}}, {"form": "B", "H": {"height_A": 0.52, "neighbours_A": {"Ru": [1.82, 1.9, 1.9]}, "next_atom_beyond_those_A": 2.44, "Voronoi_volume_A3": 12.2, "from_the_nearest_Ru_site_A": 1.12, "Bader_charge_e": -0.2}, "over_the_lowest_form_eV": {"r²SCAN": 0.02}}], "lowest_form_over_the_lowest_state_of_H_here_eV": {"r²SCAN": 1.94, "PBEsol": 2.17, "RPBE": 1.85}}, {"defect": "H as an interstitial", "searched": {"PET-MAD": {"starts": 62, "forms": 15, "paths": 278}, "r²SCAN": {"forms": 5, "paths": 5, "further_tops_looked_at": 10}}, "forms": [{"form": "A", "H": {"height_A": 0.54, "neighbours_A": {"Ru": [1.89, 1.92, 1.98, 1.98, 1.99]}, "next_atom_beyond_those_A": 2.57, "Voronoi_volume_A3": 8.2, "Bader_charge_e": -0.19}, "over_the_lowest_form_eV": {"r²SCAN": 0.0}}, {"form": "B", "H": {"height_A": 0.0, "neighbours_A": {"Ru": [1.87, 1.87, 1.88, 1.88, 1.92]}, "next_atom_beyond_those_A": 2.91, "Voronoi_volume_A3": 8.1, "Bader_charge_e": -0.22}, "over_the_lowest_form_eV": {"r²SCAN": 0.07}}, {"form": "C", "H": {"height_A": 1.69, "neighbours_A": {"Ru": [1.9, 1.9, 1.92, 1.94, 1.94, 2.03]}, "next_atom_beyond_those_A": 3.24, "Voronoi_volume_A3": 7.3, "Bader_charge_e": -0.23}, "over_the_lowest_form_eV": {"r²SCAN": 0.09}}, {"form": "D", "H": {"height_A": 1.38, "neighbours_A": {"Ru": [1.73, 1.75, 1.76, 1.78]}, "next_atom_beyond_those_A": 2.64, "Voronoi_volume_A3": 8.2, "Bader_charge_e": -0.28}, "over_the_lowest_form_eV": {"r²SCAN": 0.46}}], "lowest_form_over_the_lowest_state_of_H_here_eV": {"r²SCAN": 0.0, "PBEsol": 0.0, "RPBE": 0.0}, "main_hops": [{"hop": 1, "between_forms": ["A", "B"], "atoms_that_move_A": [["H", 1.48]], "H_at_the_top": {"height_A": 0.0, "neighbours_A": {"Ru": [1.88, 1.88, 1.88, 1.88]}, "next_atom_beyond_those_A": 2.29, "Voronoi_volume_A3": 8.2, "Bader_charge_e": -0.17}, "top_over_its_two_ends_eV": {"r²SCAN": [0.1, 0.03]}, "top_over_the_lowest_form_eV": {"r²SCAN": 0.1}}, {"hop": 2, "between_forms": ["A", "B"], "atoms_that_move_A": [["H", 2.41]], "H_at_the_top": {"height_A": 0.01, "neighbours_A": {"Ru": [1.64, 1.7, 1.71]}, "next_atom_beyond_those_A": 2.49, "Voronoi_volume_A3": 9.2, "Bader_charge_e": -0.24}, "top_over_its_two_ends_eV": {"r²SCAN": [0.45, 0.38]}, "top_over_the_lowest_form_eV": {"r²SCAN": 0.45}}, {"hop": 3, "between_forms": ["A", "C"], "atoms_that_move_A": [["H", 2.11]], "H_at_the_top": {"height_A": 1.16, "neighbours_A": {"Ru": [1.69, 1.69, 1.7]}, "next_atom_beyond_those_A": 2.57, "Voronoi_volume_A3": 8.7, "Bader_charge_e": -0.23}, "top_over_its_two_ends_eV": {"r²SCAN": [0.48, 0.39]}, "top_over_the_lowest_form_eV": {"r²SCAN": 0.48}}, {"hop": 4, "between_forms": ["C", "D"], "atoms_that_move_A": [["H", 1.57]], "H_at_the_top": {"height_A": 1.49, "neighbours_A": {"Ru": [1.67, 1.69, 1.7]}, "next_atom_beyond_those_A": 2.25, "Voronoi_volume_A3": 8.2, "Bader_charge_e": -0.24}, "top_over_its_two_ends_eV": {"r²SCAN": [0.52, 0.15]}, "top_over_the_lowest_form_eV": {"r²SCAN": 0.61}}, {"hop": 5, "between_forms": ["A", "D"], "atoms_that_move_A": [["H", 1.67]], "H_at_the_top": {"height_A": 1.1, "neighbours_A": {"Ru": [1.67, 1.69, 1.7]}, "next_atom_beyond_those_A": 2.24, "Voronoi_volume_A3": 8.5, "Bader_charge_e": -0.25}, "top_over_its_two_ends_eV": {"r²SCAN": [0.62, 0.16]}, "top_over_the_lowest_form_eV": {"r²SCAN": 0.62}}], "lowest_route_along_[1-100]": {"hops_in_a_repeat": 5, "repeat_A": {"[1-100]": 4.68, "[11-2-3]": 0.0}, "highest_hop": 5, "migration_barrier_eV": {"r²SCAN": 0.62, "PBEsol": 0.71, "RPBE": 0.59}}, "lowest_route_along_[11-2-3]": {"hops_in_a_repeat": 4, "repeat_A": {"[1-100]": 0.0, "[11-2-3]": 5.05}, "highest_hop": 2, "migration_barrier_eV": {"r²SCAN": 0.45, "PBEsol": 0.56, "RPBE": 0.44}}}], "result": {"in the perfect crystal": {"carried_in_r²SCAN_by": "H as an interstitial", "activation_energy_eV": {"r²SCAN": 0.52, "PBEsol": 0.58, "RPBE": 0.49}}, "along [1-100]": {"carried_in_r²SCAN_by": "H as an interstitial", "activation_energy_eV": {"r²SCAN": 0.62, "PBEsol": 0.71, "RPBE": 0.59}}, "along [11-2-3]": {"carried_in_r²SCAN_by": "H as an interstitial", "activation_energy_eV": {"r²SCAN": 0.45, "PBEsol": 0.56, "RPBE": 0.44}}, "segregation_energy_eV_negative_if_bound": {"r²SCAN": -0.1, "PBEsol": -0.13, "RPBE": -0.1}, "easiest_top_over_the_lowest_state_in_the_perfect_crystal_eV": {"r²SCAN": 0.35, "PBEsol": 0.43, "RPBE": 0.34}, "easiest_direction_less_the_perfect_crystal_eV": {"r²SCAN": -0.07, "PBEsol": -0.02, "RPBE": -0.06}, "agreement": "In r²SCAN and RPBE the activation energy is lower along the boundary. In PBEsol the difference is within 0.05 eV of zero. They span 0.05 eV, or 71% of the largest.", "with_the_segregation_energy_counted": {"about": "That difference plus the segregation energy is the change in the activation energy of the flux of H, while it's dilute and in equilibrium with the perfect crystal. A strongly bound one soon fills its sites, and then gains less.", "easiest_direction_less_the_perfect_crystal_eV": {"r²SCAN": -0.17, "PBEsol": -0.15, "RPBE": -0.15}, "agreement": "The methods agree on the sign. In r²SCAN, PBEsol and RPBE that flux has a lower activation energy along the boundary. They span 0.02 eV, or 12% of the largest."}, "log10_rates": {"about": "The common logarithm of (kT/h) exp(−E/kT), per second, with that activation energy as E. The prefactor is assumed, and entropies and correlation are left out, so it may be off by a few powers of ten.", "at_100_C": {"easiest direction": {"r²SCAN": 6.8, "PBEsol": 5.3, "RPBE": 6.9, "spread": 1.6}, "perfect crystal": {"r²SCAN": 5.9, "PBEsol": 5.1, "RPBE": 6.3, "spread": 1.2}}, "at_400_C": {"easiest direction": {"r²SCAN": 9.8, "PBEsol": 9.0, "RPBE": 9.9, "spread": 0.9}, "perfect crystal": {"r²SCAN": 9.3, "PBEsol": 8.8, "RPBE": 9.5, "spread": 0.7}}}}, "structures": {"of": "H as an interstitial, at the boundary, relaxed in r²SCAN", "cell_A": [[9.3673, 5.0477, 0.0], [0.0, 10.0955, 0.0], [0.0, 0.0, 25.3809]], "boundary_at_z_A": 12.69, "symbols": "Ru Ru Ru Ru Ru Ru Ru Ru Ru Ru Ru Ru Ru Ru Ru Ru Ru Ru Ru Ru Ru Ru Ru Ru Ru Ru Ru Ru Ru Ru Ru Ru Ru Ru Ru Ru Ru Ru Ru Ru Ru Ru Ru Ru Ru Ru Ru Ru Ru Ru Ru Ru Ru Ru Ru Ru Ru Ru Ru Ru Ru Ru Ru Ru Ru Ru Ru Ru Ru Ru Ru Ru Ru Ru Ru Ru Ru Ru Ru Ru Ru Ru Ru Ru Ru Ru Ru Ru Ru Ru Ru Ru Ru Ru Ru Ru Ru Ru Ru Ru Ru Ru Ru Ru Ru Ru Ru Ru Ru Ru Ru Ru Ru Ru Ru Ru Ru Ru Ru Ru Ru Ru Ru Ru Ru Ru Ru Ru Ru Ru Ru Ru Ru Ru Ru Ru Ru Ru Ru Ru Ru Ru Ru Ru Ru Ru Ru Ru Ru Ru Ru Ru Ru Ru Ru Ru Ru Ru Ru Ru Ru Ru Ru Ru Ru Ru Ru Ru Ru Ru Ru Ru Ru Ru Ru Ru H", "lowest_form_A": [[0.76, 2.33, 0.0], [1.58, 4.86, 0.0], [3.11, 3.06, 1.25], [3.92, 0.54, 1.25], [3.11, 3.06, 24.13], [3.92, 0.54, 24.13], [0.76, 7.38, 0.0], [1.58, 9.9, 0.0], [3.11, 8.11, 1.25], [3.92, 5.59, 1.25], [3.11, 8.11, 24.13], [3.92, 5.59, 24.13], [5.45, 7.38, 0.0], [6.26, 9.9, 0.0], [7.79, 8.11, 1.25], [8.6, 5.59, 1.25], [7.79, 8.11, 24.13], [8.6, 5.59, 24.13], [5.45, 12.43, 0.0], [6.26, 14.95, 0.0], [7.79, 13.16, 1.25], [8.6, 10.64, 1.25], [7.79, 13.16, 24.13], [8.6, 10.64, 24.13], [1.58, 1.25, 2.32], [0.76, 3.77, 2.32], [3.91, 1.97, 3.5], [3.12, 4.5, 3.5], [1.56, 2.69, 4.62], [0.78, 0.17, 4.62], [3.9, 3.43, 5.78], [3.12, 0.91, 5.78], [0.78, 1.62, 6.9], [1.56, 4.14, 6.9], [3.13, 2.36, 8.07], [3.9, 4.88, 8.06], [0.78, 3.07, 9.18], [1.57, 0.55, 9.18], [3.93, 1.27, 10.36], [3.12, 3.8, 10.34], [1.56, 1.95, 11.43], [0.74, 4.52, 11.43], [3.94, 2.69, 12.7], [3.11, 0.18, 12.69], [1.58, 1.97, 13.95], [0.76, 4.51, 13.95], [3.11, 3.8, 15.03], [3.93, 1.27, 15.02], [0.78, 3.08, 16.2], [1.57, 0.55, 16.2], [3.13, 2.36, 17.32], [3.91, 4.88, 17.32], [0.78, 1.62, 18.48], [1.56, 4.14, 18.48], [3.91, 3.43, 19.6], [3.12, 0.91, 19.6], [1.56, 2.69, 20.76], [0.78, 0.17, 20.76], [3.91, 1.97, 21.88], [3.12, 4.5, 21.88], [0.76, 3.77, 23.06], [1.58, 1.25, 23.06], [1.58, 6.3, 2.32], [0.76, 8.82, 2.32], [3.91, 7.02, 3.5], [3.12, 9.54, 3.5], [1.56, 7.74, 4.62], [0.78, 5.22, 4.62], [3.9, 8.48, 5.78], [3.12, 5.95, 5.78], [0.78, 6.66, 6.9], [1.56, 9.19, 6.9], [3.12, 7.4, 8.06], [3.9, 9.93, 8.06], [0.78, 8.12, 9.18], [1.56, 5.6, 9.18], [3.93, 6.32, 10.36], [3.11, 8.84, 10.37], [1.57, 7.03, 11.44], [0.77, 9.55, 11.44], [3.93, 7.77, 12.69], [3.13, 5.26, 12.71], [1.58, 7.04, 13.94], [0.77, 9.55, 13.94], [3.11, 8.84, 15.02], [3.93, 6.32, 15.02], [0.78, 8.12, 16.2], [1.57, 5.6, 16.2], [3.12, 7.4, 17.32], [3.9, 9.93, 17.32], [0.78, 6.67, 18.48], [1.56, 9.19, 18.48], [3.91, 8.48, 19.6], [3.12, 5.95, 19.6], [1.56, 7.74, 20.76], [0.78, 5.22, 20.76], [3.91, 7.02, 21.88], [3.12, 9.54, 21.88], [0.76, 8.82, 23.06], [1.58, 6.3, 23.06], [6.26, 6.3, 2.32], [5.45, 8.82, 2.32], [8.59, 7.02, 3.5], [7.8, 9.54, 3.5], [6.24, 7.74, 4.62], [5.47, 5.22, 4.62], [8.59, 8.48, 5.78], [7.81, 5.95, 5.78], [5.46, 6.66, 6.9], [6.25, 9.19, 6.9], [7.81, 7.4, 8.07], [8.59, 9.93, 8.06], [5.46, 8.12, 9.18], [6.25, 5.6, 9.18], [8.61, 6.32, 10.36], [7.79, 8.85, 10.37], [6.26, 7.03, 11.44], [5.46, 9.56, 11.44], [8.6, 7.76, 12.7], [7.79, 5.24, 12.69], [6.26, 7.03, 13.94], [5.46, 9.56, 13.94], [7.79, 8.85, 15.02], [8.61, 6.32, 15.02], [5.46, 8.12, 16.2], [6.25, 5.6, 16.2], [7.81, 7.4, 17.32], [8.59, 9.93, 17.32], [5.46, 6.67, 18.48], [6.25, 9.19, 18.48], [8.59, 8.48, 19.6], [7.81, 5.95, 19.6], [6.25, 7.74, 20.76], [5.47, 5.22, 20.76], [8.59, 7.02, 21.88], [7.8, 9.54, 21.88], [5.45, 8.82, 23.06], [6.26, 6.3, 23.06], [6.26, 11.34, 2.32], [5.45, 13.87, 2.32], [8.59, 12.07, 3.5], [7.8, 14.59, 3.5], [6.24, 12.79, 4.62], [5.47, 10.26, 4.62], [8.59, 13.52, 5.78], [7.81, 11.0, 5.78], [5.46, 11.71, 6.9], [6.25, 14.24, 6.9], [7.81, 12.45, 8.06], [8.59, 14.97, 8.06], [5.46, 13.17, 9.18], [6.25, 10.65, 9.18], [8.6, 11.38, 10.36], [7.79, 13.89, 10.37], [6.26, 12.08, 11.44], [5.46, 14.6, 11.44], [8.6, 12.81, 12.69], [7.79, 10.28, 12.69], [6.26, 12.08, 13.94], [5.46, 14.61, 13.94], [7.79, 13.89, 15.02], [8.61, 11.37, 15.02], [5.46, 13.17, 16.2], [6.25, 10.65, 16.2], [7.81, 12.45, 17.32], [8.59, 14.98, 17.32], [5.46, 11.71, 18.48], [6.25, 14.24, 18.48], [8.59, 13.52, 19.6], [7.81, 11.0, 19.6], [6.25, 12.79, 20.76], [5.47, 10.26, 20.76], [8.59, 12.07, 21.88], [7.8, 14.59, 21.88], [5.45, 13.87, 23.06], [6.26, 11.35, 23.06], [2.36, 3.63, 12.15]], "top_of_the_easiest_route_A": [[0.76, 2.33, 0.0], [1.58, 4.86, 0.0], [3.11, 3.06, 1.25], [3.92, 0.54, 1.25], [3.11, 3.06, 24.13], [3.92, 0.54, 24.13], [0.76, 7.38, 0.0], [1.58, 9.9, 0.0], [3.11, 8.11, 1.25], [3.92, 5.59, 1.25], [3.11, 8.11, 24.13], [3.92, 5.59, 24.13], [5.45, 7.38, 0.0], [6.26, 9.9, 0.0], [7.79, 8.11, 1.25], [8.6, 5.59, 1.25], [7.79, 8.11, 24.13], [8.6, 5.59, 24.13], [5.45, 12.43, 0.0], [6.26, 14.95, 0.0], [7.79, 13.16, 1.25], [8.6, 10.64, 1.25], [7.79, 13.16, 24.13], [8.6, 10.64, 24.13], [1.58, 1.25, 2.32], [0.76, 3.77, 2.32], [3.91, 1.97, 3.5], [3.12, 4.5, 3.5], [1.56, 2.69, 4.62], [0.78, 0.17, 4.62], [3.91, 3.43, 5.78], [3.12, 0.91, 5.78], [0.78, 1.61, 6.9], [1.56, 4.14, 6.9], [3.12, 2.36, 8.06], [3.9, 4.88, 8.06], [0.78, 3.07, 9.17], [1.57, 0.55, 9.18], [3.92, 1.28, 10.36], [3.11, 3.8, 10.36], [1.57, 1.98, 11.44], [0.7, 4.49, 11.36], [3.94, 2.72, 12.69], [3.11, 0.2, 12.69], [1.57, 1.98, 13.94], [0.69, 4.49, 14.02], [3.11, 3.8, 15.02], [3.92, 1.28, 15.02], [0.78, 3.07, 16.21], [1.57, 0.55, 16.2], [3.12, 2.36, 17.31], [3.9, 4.88, 17.32], [0.78, 1.62, 18.48], [1.56, 4.14, 18.48], [3.91, 3.43, 19.6], [3.12, 0.91, 19.6], [1.56, 2.69, 20.76], [0.78, 0.17, 20.76], [3.91, 1.97, 21.88], [3.12, 4.5, 21.88], [0.76, 3.77, 23.06], [1.58, 1.25, 23.06], [1.58, 6.3, 2.32], [0.76, 8.82, 2.32], [3.91, 7.02, 3.5], [3.12, 9.54, 3.5], [1.56, 7.74, 4.62], [0.78, 5.22, 4.62], [3.91, 8.48, 5.78], [3.12, 5.96, 5.78], [0.78, 6.66, 6.9], [1.56, 9.19, 6.9], [3.12, 7.41, 8.06], [3.9, 9.93, 8.06], [0.78, 8.12, 9.18], [1.57, 5.6, 9.17], [3.93, 6.33, 10.34], [3.11, 8.84, 10.37], [1.58, 7.03, 11.44], [0.78, 9.55, 11.44], [3.94, 7.79, 12.69], [3.28, 5.29, 12.69], [1.58, 7.03, 13.94], [0.77, 9.55, 13.94], [3.11, 8.84, 15.02], [3.93, 6.33, 15.04], [0.78, 8.12, 16.2], [1.57, 5.6, 16.21], [3.12, 7.41, 17.32], [3.9, 9.93, 17.32], [0.78, 6.67, 18.48], [1.56, 9.19, 18.48], [3.91, 8.48, 19.6], [3.12, 5.95, 19.6], [1.56, 7.74, 20.76], [0.78, 5.22, 20.76], [3.91, 7.02, 21.88], [3.12, 9.54, 21.88], [0.76, 8.82, 23.06], [1.58, 6.3, 23.06], [6.26, 6.3, 2.32], [5.45, 8.82, 2.32], [8.59, 7.02, 3.5], [7.8, 9.54, 3.5], [6.24, 7.74, 4.62], [5.46, 5.22, 4.62], [8.59, 8.48, 5.78], [7.81, 5.95, 5.78], [5.46, 6.67, 6.9], [6.25, 9.19, 6.9], [7.81, 7.4, 8.06], [8.59, 9.93, 8.06], [5.46, 8.12, 9.18], [6.26, 5.6, 9.18], [8.61, 6.32, 10.36], [7.78, 8.85, 10.37], [6.26, 7.03, 11.44], [5.46, 9.56, 11.44], [8.6, 7.75, 12.69], [7.79, 5.24, 12.69], [6.26, 7.03, 13.94], [5.46, 9.56, 13.94], [7.78, 8.84, 15.02], [8.61, 6.32, 15.02], [5.46, 8.12, 16.21], [6.25, 5.6, 16.2], [7.81, 7.4, 17.32], [8.59, 9.93, 17.32], [5.46, 6.67, 18.48], [6.25, 9.19, 18.48], [8.59, 8.48, 19.6], [7.8, 5.95, 19.6], [6.25, 7.74, 20.76], [5.46, 5.22, 20.76], [8.59, 7.02, 21.88], [7.8, 9.54, 21.88], [5.45, 8.82, 23.06], [6.26, 6.3, 23.06], [6.26, 11.34, 2.32], [5.45, 13.87, 2.32], [8.59, 12.07, 3.5], [7.8, 14.59, 3.5], [6.24, 12.79, 4.62], [5.47, 10.26, 4.62], [8.59, 13.52, 5.78], [7.8, 11.0, 5.78], [5.46, 11.71, 6.9], [6.25, 14.24, 6.9], [7.81, 12.45, 8.06], [8.59, 14.97, 8.06], [5.46, 13.17, 9.18], [6.25, 10.65, 9.18], [8.59, 11.39, 10.35], [7.8, 13.89, 10.36], [6.26, 12.08, 11.44], [5.47, 14.6, 11.42], [8.61, 12.81, 12.69], [7.8, 10.28, 12.69], [6.27, 12.08, 13.94], [5.46, 14.6, 13.96], [7.8, 13.89, 15.02], [8.59, 11.39, 15.03], [5.46, 13.17, 16.2], [6.25, 10.65, 16.2], [7.81, 12.45, 17.32], [8.59, 14.98, 17.32], [5.46, 11.71, 18.48], [6.25, 14.24, 18.48], [8.59, 13.52, 19.6], [7.8, 11.0, 19.6], [6.24, 12.79, 20.76], [5.46, 10.26, 20.76], [8.59, 12.07, 21.88], [7.8, 14.59, 21.88], [5.45, 13.87, 23.06], [6.26, 11.35, 23.06], [1.69, 4.87, 12.7]]}, "run_times": ["search for forms and paths on the learned potential PET-MAD, 11 runs (96 to 177 atoms): 2 to 424 s each on 8 vCPUs (AMD EPYC, Intel Xeon).", "search for forms and paths on the learned potential PET-MAD (177 atoms): 2,090 s on 16 vCPUs (Intel Xeon).", "r²SCAN relaxations of forms, paths and saddles in the DFT code, 17 runs (176 to 177 atoms): 139 to 4,159 s each on 16 vCPUs (AMD EPYC, Intel Xeon).", "r²SCAN single point, with a search for lower electronic states, in the DFT code, 12 runs (176 to 177 atoms): 68 to 82 s each on one H100.", "PBEsol stresses of the perfect crystal, for its lattice, in the DFT code (2 atoms): 13 s on 16 vCPUs (AMD EPYC).", "PBEsol single point, with a search for lower electronic states, in the DFT code, 7 runs (176 to 177 atoms): 31 to 40 s each on one H100.", "RPBE stresses of the perfect crystal, for its lattice, in the DFT code (2 atoms): 13 s on 16 vCPUs (AMD EPYC).", "RPBE single point, with a search for lower electronic states, in the DFT code, 7 runs (176 to 177 atoms): 31 to 48 s each on one H100.", "r²SCAN relaxations of forms, paths and saddles in the DFT code, 3 runs (96 to 97 atoms): 325 to 997 s each on 8 vCPUs (AMD EPYC, Intel Xeon).", "r²SCAN single point, with a search for lower electronic states, in the DFT code, 4 runs (96 to 97 atoms): 584 to 987 s each on 8 vCPUs (AMD EPYC, Intel Xeon).", "PBEsol single point, with a search for lower electronic states, in the DFT code, 4 runs (96 to 97 atoms): 355 to 1,461 s each on 8 vCPUs (AMD EPYC, Intel Xeon).", "RPBE single point, with a search for lower electronic states, in the DFT code, 4 runs (96 to 97 atoms): 338 to 732 s each on 8 vCPUs (AMD EPYC, Intel Xeon)."]}